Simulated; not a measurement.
{"property": "nucleation of a metal on a surface: a small cluster, flat against heaped", "metal": "Ir", "atoms": 4, "substrate": "bare GaN(10-10)", "series": ["Ir clusters on bare GaN(10-10), by the number of atoms", "Clusters of 4 atoms on bare GaN(10-10), by the metal", "Clusters of 4 Ir atoms, by the substrate"], "slab": "The slab was cut from the bulk crystal, with 4 bilayers and a bare, relaxed back. The lowest 2 are held. Its cell has 96 atoms.", "method": "Plane-wave PAW DFT, with a dipole correction, a 2×2 k-mesh and 0.03 eV of Gaussian smearing, from which the energies are extrapolated to none. r²SCAN+rVV10 (cutoff 570 eV) chose the structures. PBEsol (510 eV) and rev-vdW-DF2 (510 eV) relaxed those again wherever they give a value, with no wider search. All are on r²SCAN+rVV10's lattice. HSE06+D3(BJ) (510 eV) gives single points on r²SCAN+rVV10's structures. In the DFT code each final energy had a search for lower electronic states with collinear spins, which doesn't try every magnetic order. There is no spin–orbit, zero-point or thermal term, and no vibrations were calculated. The free atom is in each method's lowest state, which needn't be the real atom's.", "search": "The learned potentials PET-MAD-S v1.6.0 and PET-OMat-S v1.0.0 (with D3) and a third one relaxed 450 random, grown and altered starts, and any that split or came within 4.3 Å of its periodic image was dropped. r²SCAN+rVV10 at 450 eV on a 1×1 k-mesh shifted off Γ began to relax 20 of their low structures, and went on with 6, of which 2 had the full settings. A potential also chose some of the relaxations' steps, but every structure here ends on DFT's own forces (at most 0.06 eV/Å, or 0.08 in the other relaxed methods).", "definitions": "A cluster is heaped if an atom sits on top of others, or stands over 1.2 Å above one and clearly further from the slab, so an upright one counts. Any other is called flat, and can be tilted, puckered or even three-dimensional. Either may be a saddle. One under which a bond of the slab has parted counts apart, as reacted. Reactions, alloying and defects weren't searched for. But for their difference, the energies are of the lower of flat and heaped, and a positive binding is a gain.", "known_errors": "This method missed our own marks against measurements. In r²SCAN+rVV10, dimers' binding on metals had a median error of 47% (0.09 eV; always guessing the measured median gives 34%), too strong in 6 of 14, with the right sign in 10 of 11 changes over 0.1 eV. Lone atoms' binding, nearly all on metals, had a median error of 26% (0.53 eV; always guessing the measured median gives 15%), too strong in 21 of 26, with the right sign in 48 of 62 changes over 0.1 eV. Whether the flat cluster of six is the lower gave the observed wetting in 50 of 59 pairs, and wrongly said 'wets' in 9 and 'does not wet' in 0, while guessing that metals alone are wetted gets 50. No nitride, silica or passivated face was among these. A search of twice the effort from another seed, on 25 random pairs of this sort, ended over 0.1 eV lower for 8 of 129 structures and as much higher for 1 (by at most 1.2 eV, or 11% of that one's binding against free atoms). It found 6 forms that the first hadn't, and missed 3. With a denser mesh (and a metal one layer thicker) or a wider sheet, the binding per atom of 12 clusters of four against free atoms moved by at most 0.09 eV (2%). Heaped less flat moved by at most 0.11 eV (10% of its mean size), but for one case whose new search missed the lowest heap, by 2.0 eV.", "doubts": ["Some of these results are doubtful; see the notes after them."], "note": "Its flat form's atoms differ in height by 0.9 Å, so that form isn't a level layer.", "energies_eV": {"heaped less flat, for the whole cluster (positive if flat is lower)": {"r²SCAN+rVV10": 0.53, "PBEsol": 0.28, "rev-vdW-DF2": 0.42, "HSE06+D3(BJ)": 0.53}, "binding per atom, against lone adatoms": {"r²SCAN+rVV10": 1.48, "PBEsol": 1.68, "rev-vdW-DF2": 1.5, "HSE06+D3(BJ)": 1.34}, "binding of the last atom, against a lone adatom": {"r²SCAN+rVV10": 1.8, "PBEsol": 1.9, "rev-vdW-DF2": 1.63}, "energy per atom over the bulk metal": {"r²SCAN+rVV10": 2.32, "PBEsol": 2.49, "rev-vdW-DF2": 2.25}, "binding per atom, against free atoms": {"r²SCAN+rVV10": 5.26, "PBEsol": 5.88, "rev-vdW-DF2": 5.46, "HSE06+D3(BJ)": 4.9}, "binding against two clusters, of 2 and 2 atoms": {"r²SCAN+rVV10": 1.85, "PBEsol": 1.98, "rev-vdW-DF2": 1.65, "HSE06+D3(BJ)": 1.62}}, "agreement_on_the_sign": {"heaped less flat, for the whole cluster (positive if flat is lower)": "all 4 methods agree", "binding per atom, against lone adatoms": "all 4 methods agree"}, "structures_in_r²SCAN+rVV10": {"surface_cell_ang": [[10.85, 0.0], [-4.94, 9.09]], "flat": {"shape": "planar", "raised_atoms": 0, "distances_between_neighbours_ang": [2.37, 2.41, 2.41, 2.69], "each_atom's_nearest_in_the_slab_ang": ["N 2.06", "N 2.04", "Ga 2.71, Ga 3.03", "N 1.98"], "heights_over_the_clean_slab's_highest_atom_but_H_ang": [1.62, 1.53, 2.43, 1.61], "largest_move_of_a_slab_atom_but_H_ang": 0.42, "bader_charge_e": -0.12, "atoms'_Hirshfeld_moments_muB": [1.0, 0.7, 1.5, 0.6], "moment_of_the_cell_muB": 4.0, "highest_filled_and_lowest_empty_level_on_the_mesh_from_the_vacuum_eV": [-5.01, -4.41], "binding_within_the_cluster_lifted_off_and_frozen_eV": 11.52, "binding_of_that_frozen_cluster_to_the_slab_eV": 9.52, "distance_to_its_periodic_image_ang": 6.7, "atoms_from_its_middle_ang": ["Ir 2.21 0.73 -0.18", "Ir -0.15 -0.58 -0.27", "Ir 0.17 1.63 0.63", "Ir -2.23 -1.78 -0.19"], "nearest_slab_atoms_ang": ["N -2.19 -3.05 -1.71", "N 0.57 -1.62 -1.87", "N 3.35 -0.07 -1.69", "Ga 1.76 2.70 -1.71", "Ga -0.95 1.30 -1.82", "Ga -3.64 -0.26 -1.70", "Ga 1.66 -0.21 -2.72", "Ga -1.15 -1.72 -2.79", "N 0.73 1.45 -2.82", "N -2.04 -0.04 -2.81", "Ga -3.98 -3.37 -2.59", "Ga 4.56 1.26 -2.57"]}, "heaped": {"shape": "three-dimensional", "raised_atoms": 1, "distances_between_neighbours_ang": [2.37, 2.42, 2.43, 2.51, 2.53], "each_atom's_nearest_in_the_slab_ang": ["N 2.15, Ga 2.36", "N 2.16", "N 2.11", "Ga 3.54"], "heights_over_the_clean_slab's_highest_atom_but_H_ang": [1.93, 1.69, 1.67, 3.38], "largest_move_of_a_slab_atom_but_H_ang": 0.41, "bader_charge_e": -0.02, "atoms'_Hirshfeld_moments_muB": [0.7, -0.1, 0.3, 1.1], "moment_of_the_cell_muB": 2.0, "highest_filled_and_lowest_empty_level_on_the_mesh_from_the_vacuum_eV": [-4.79, -4.14], "binding_within_the_cluster_lifted_off_and_frozen_eV": 12.14, "binding_of_that_frozen_cluster_to_the_slab_eV": 8.37, "distance_to_its_periodic_image_ang": 7.6, "atoms_from_its_middle_ang": ["Ir 0.03 1.87 -0.23", "Ir 1.28 -0.32 -0.48", "Ir -0.77 -1.62 -0.50", "Ir -0.53 0.07 1.21"], "nearest_slab_atoms_ang": ["N -0.47 -2.95 -2.11", "N -0.10 3.04 -2.04", "N 2.31 -1.36 -2.07", "Ga 0.85 1.31 -2.38", "Ga -1.91 -0.06 -2.05", "Ga 0.61 -1.60 -3.05", "N -0.31 0.06 -3.24", "Ga -2.20 -3.16 -2.99", "Ga 3.50 -0.09 -3.00", "Ga -1.80 2.83 -2.93"]}}, "states_in_HSE06+D3(BJ)": {"flat": {"moment_of_the_cell_muB": 4.0, "highest_filled_and_lowest_empty_level_on_the_mesh_from_the_vacuum_eV": [-5.37, -3.87]}, "heaped": {"moment_of_the_cell_muB": 2.0, "highest_filled_and_lowest_empty_level_on_the_mesh_from_the_vacuum_eV": [-5.01, -3.58]}, "clean slab": {"band_edges_from_the_vacuum_on_a_2x2_mesh_through_Gamma_eV": [-6.27, -3.46]}, "D3's_part_of_heaped_less_flat_which_can_jump_with_coordination_eV": 0.17}, "lone_adatom": {"binding_against_the_free_atom_eV": {"r²SCAN+rVV10": 3.78, "PBEsol": 4.2, "rev-vdW-DF2": 3.96, "HSE06+D3(BJ)": 3.56}, "in_r²SCAN+rVV10": {"each_atom's_nearest_in_the_slab_ang": ["N 1.89"], "heights_over_the_clean_slab's_highest_atom_but_H_ang": [1.55], "largest_move_of_a_slab_atom_but_H_ang": 0.4, "bader_charge_e": -0.05, "atoms'_Hirshfeld_moments_muB": [0.9], "moment_of_the_cell_muB": 1.0, "highest_filled_and_lowest_empty_level_on_the_mesh_from_the_vacuum_eV": [-5.25, -3.99]}}, "free_atom's_unpaired_electrons": {"r²SCAN+rVV10": 3.0, "PBEsol": 3.0, "rev-vdW-DF2": 3.0, "HSE06+D3(BJ)": 3.0}, "bulk_metal_cohesive_energy_eV": {"r²SCAN+rVV10": 7.58, "PBEsol": 8.38, "rev-vdW-DF2": 7.71}, "clean_slab_in_r²SCAN+rVV10": {"band_edges_from_the_vacuum_on_a_2x2_mesh_through_Gamma_eV": [-5.87, -3.91]}, "other_runs": "Those of the lone adatom, the clean slab and the other references are in this pair's record of two atoms, and each smaller cluster's in its own.", "notes_on_the_results": {"doubts": ["With 4 Ir a learned potential gave a lower structure that came too near its periodic image, such as an endless chain, so a larger cell may hold a lower and longer shape."]}, "run_times": ["relaxations with a learned potential, and not DFT, 5 runs (100 atoms): 1 to 17 s each on one shared H100.", "search for a cluster's structures on the learned potential PET-MAD-S v1.6.0 (100 atoms): 691 s on 8 vCPUs (AMD EPYC).", "search for a cluster's structures on the learned potential PET-OMat-S v1.0.0 (100 atoms): 578 s on 8 vCPUs (AMD EPYC).", "r²SCAN+rVV10 points of a first look at a cluster, in the DFT code, 8 runs (100 atoms): 181 to 489 s each on 8 vCPUs (AMD EPYC, Intel Xeon).", "r²SCAN+rVV10 points of a first look at a cluster (first steps chosen on PET-MAD-S v1.6.0, corrected to them), in the DFT code, 6 runs (100 atoms): 223 to 417 s each on 8 vCPUs (AMD EPYC, Intel Xeon).", "r²SCAN+rVV10 points of a first look at a cluster (first steps chosen on PET-OMat-S v1.0.0, corrected to them), in the DFT code, 6 runs (100 atoms): 156 to 403 s each on 8 vCPUs (AMD EPYC, Intel Xeon).", "r²SCAN+rVV10 points that relax a cluster (first steps chosen on PET-MAD-S v1.6.0, corrected to them), in the DFT code, 3 runs (100 atoms): 81 to 459 s each on 8 vCPUs (AMD EPYC, Intel Xeon).", "r²SCAN+rVV10 points that relax a cluster, in the DFT code, 2 runs (100 atoms): 115 to 120 s each on 8 vCPUs (AMD EPYC, Intel Xeon).", "r²SCAN+rVV10 points that relax a cluster (first steps chosen on PET-OMat-S v1.0.0, corrected to them), in the DFT code (100 atoms): 67 s on 8 vCPUs (AMD EPYC).", "r²SCAN+rVV10 points that relax a cluster, with the search for lower states (first steps chosen on PET-MAD-S v1.6.0, corrected to them), in the DFT code (100 atoms): 821 s on 16 vCPUs (AMD EPYC).", "r²SCAN+rVV10 points that relax a cluster, with the search for lower states, in the DFT code (100 atoms): 843 s on 16 vCPUs (Intel Xeon).", "PBEsol points that relax a cluster, with the search for lower states (first steps chosen on PET-MAD-S v1.6.0, corrected to them), in the DFT code (100 atoms): 457 s on 16 vCPUs (AMD EPYC).", "rev-vdW-DF2 points that relax a cluster, with the search for lower states (first steps chosen on PET-MAD-S v1.6.0, corrected to them), in the DFT code (100 atoms): 622 s on 16 vCPUs (AMD EPYC).", "HSE06+D3(BJ) single point of a cluster on its slab, with the search for lower states, in the DFT code, 2 runs (100 atoms): 95 to 110 s each on one H200.", "r²SCAN+rVV10 single points of a cluster lifted off its slab, with the search for lower states, in the DFT code, 2 runs (4 atoms): 328 to 747 s each on 8 vCPUs (AMD EPYC, Intel Xeon).", "PBEsol points that relax a cluster, with the search for lower states, in the DFT code (100 atoms): 366 s on 16 vCPUs (Intel Xeon).", "rev-vdW-DF2 points that relax a cluster, with the search for lower states, in the DFT code (100 atoms): 508 s on 16 vCPUs (Intel Xeon)."]}